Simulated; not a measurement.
{"formula": "YTi3Bi4", "space_group": "Fmmm", "property": "orbital make-up of the electronic states", "method": {"name": "r²SCAN, with Löwdin's projections of the states", "program": "our DFT code", "known_error": "In our tests on 61 crystals, our DFT code and VASP agreed within 0.05 eV on a centre and 1 point on a share nine times in ten, but another choice of orbitals often changes a share by 10 to 60% of itself, and typically moves a centre by 0.1 eV, or by 0.3 for an early metal's d and 0.7 for a metal's p."}, "notes": ["Our DFT code projects the states on free atoms' orbitals, made orthogonal by Löwdin's method, and our own script averages over energy, so counts and shares are approximate.", "A shell's centre is the mean energy of the middle 80% of its filled states, over all its element's atoms, and its marks are the means around their 10% and 90% points. Its count includes its share of the bonds, so a formally empty shell has one too.", "Energies are from the Fermi level, and states are counted down to −17 eV. A shell may have gaps between its marks, so its centre is a mean and needn't be a level. Weight in a distant band can pull a mark far out, and the centre too.", "Densities of states are of both spins, and are converged to about 5%, except beside narrow peaks and in dips. Those at the Fermi level are averaged over about 0.1 eV, so beside a steep edge they take in its tail.", "The rest of the states lies in shells that aren't named, such as most elements' outer s, or in no orbital, as between the atoms. Most metals' empty p shells aren't projected on, so their neighbours' counts and shares take in part of that weight.", "The d shell of Y is wide enough to take in part of the neighbours' states, so its weight in the filled states and at the Fermi level can be too high.", "These states are calculated without spin–orbit coupling, which would split Bi 6p."], "structure": {"cell": {"a": 5.872, "b": 10.343, "c": 24.874}, "sites": [["Y", "8i", 0, 0, 0.1955], ["Ti", "8i", 0, 0, 0.4073], ["Ti", "16j", 0.25, 0.25, 0.0961], ["Bi", "8h", 0, 0.3304, 0], ["Bi", "8i", 0, 0, 0.0696], ["Bi", "16m", 0, 0.1583, 0.3106]], "relaxed_in": "r²SCAN", "starting_structure": "a guess, made by putting other elements into another crystal's structure, and relaxing or resizing it with learned potentials"}, "values": {"filled_shells": {"Y 4d": {"electrons_per_atom": 2.2, "centre_eV": -2.3, "lower_mark_eV": null, "upper_mark_eV": -0.4}, "Ti 3d": {"electrons_per_atom": 3.0, "centre_eV": -1.52, "lower_mark_eV": -4.3, "upper_mark_eV": -0.4}, "Bi 6s": {"electrons_per_atom": 1.7, "centre_eV": -11.39, "lower_mark_eV": -12.6, "upper_mark_eV": -8.0}, "Bi 6p": {"electrons_per_atom": 3.6, "centre_eV": -3.16, "lower_mark_eV": -5.3, "upper_mark_eV": -1.2}}, "states_at_the_fermi_level_per_eV_per_atom": 0.37, "mean_states_per_eV_per_atom_in_ranges_from_the_fermi_level": {"−1.5 to 0 eV": 0.72, "−0.3 to 0 eV": 0.39, "0 to 0.3 eV": 0.43, "0 to 1.5 eV": 0.9}, "shares_at_the_fermi_level_percent": {"Ti 3d": 66, "Y 4d": 15, "Bi 6p": 13, "Bi 6s": 1, "the rest": 4}, "states_at_the_fermi_level_per_eV_per_atom_of_its_element": {"Y 4d": 0.45, "Ti 3d": 0.65, "Bi 6s": 0.008, "Bi 6p": 0.1}}, "ground_state": {"method": "r²SCAN", "program": "our DFT code", "energy_above_hull_meV_per_atom": 0, "magnetic_order": "none"}, "notes_on_the_results": {"notes": ["Part of Y 4d lies far down, among the s bands, which pull its lower mark down to −8.3 eV, so that isn't given as a value.", "Within 1.5 eV of the Fermi level the density of states, per eV and atom and averaged over about 0.1 eV, is highest (1.52) at the upper end of that range. Within 1.5 eV of the Fermi level it is lowest (0.37) at −0.10 eV."]}, "run_times": {"this_property": ["Our DFT code, r²SCAN single point with density of states (16 atoms, 7×7×7 k-mesh, 13×13×13 k-mesh for the density of states): 91 s on 16 vCPUs (AMD EPYC)."]}}